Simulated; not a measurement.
{"series": "Diffusion of Re along grain boundaries of Cu (fcc)", "what_changes": "the boundary", "about": "These values are gathered from the members' own records, and the series may have further members that aren't given here. A pair of members is compared in the methods that have both. The methods disagree on it if two put it in opposite orders, each by more than any stated margin, and it's otherwise too close to tell if one is within that margin. Signs are counted likewise. A percentage is null where the mean size is within the margin. Agreement between methods doesn't show that they're right.", "quantities": [{"quantity": "activation energy in the easiest direction, in eV", "methods_and_checks": ["r²SCAN forms and saddles in the DFT code, from a learned potential's search, with the other methods as single points on those structures, scaled to their own lattices. They're at 0 K, with one defect in a small periodic cell. Each activation energy counts from the lowest state in its own cell, so a boundary that binds the mover can have a higher one than the crystal and still carry more. H, B, C, N and O were made to travel only as interstitials. This sort missed its lab check, of activation energies in metals. Differences between guests in one metal were off by 0.41 eV, or 148% of their measured size. Differences between metals' self-diffusion were off by 0.50 eV, or 54% of their measured size. Most guests' measurements are of the triple product, which includes segregation, and were compared with the route's top over the guest in the perfect crystal. The median of three of our higher-energy boundaries stood for a polycrystal. Each was taken in its easiest direction, though a real polycrystal needs the harder ones too."], "members": [{"member": "Σ3 (111)[1-10] symmetric tilt boundary", "r²SCAN": 2.49, "PBEsol": 2.58, "RPBE": 2.3}, {"member": "Σ11 (113)[1-10] symmetric tilt boundary", "r²SCAN": 1.74, "PBEsol": 1.9, "RPBE": 1.63}, {"member": "Σ3 (112)[1-10] symmetric tilt boundary", "note": "For Re in place of Cu, with one Cu vacancy, at the boundary: in this narrow cell it can travel through its periodic image, by a closed row of displaced atoms or by leaving a part of itself behind, which is no lone defect's route. Such forms, and the hops whose proposed paths do so, were set aside. ", "r²SCAN": 1.56, "PBEsol": 1.67, "RPBE": 1.41}, {"member": "Σ5 (310)[001] symmetric tilt boundary", "r²SCAN": 1.43, "PBEsol": 1.45, "RPBE": 1.11}, {"member": "Σ5 (210)[001] symmetric tilt boundary", "r²SCAN": 1.07, "PBEsol": 1.07, "RPBE": 0.84}], "agreement": {"margin": 0.05, "all methods": {"on_each_member's_sign": {"agree": 5, "disagree": 0}, "on_each_pair's_order": {"agree": 10, "disagree": 0}}, "PBEsol against r²SCAN": {"on_each_member's_sign": {"agree": 5, "disagree": 0}, "on_each_pair's_order": {"agree": 10, "disagree": 0}, "mean_difference": 0.076, "mean_absolute_difference_as_percent_of_the_mean_size": 4.6, "mean_absolute_difference_in_changes_between_members_as_percent_of_their_mean_size": 13.0}, "RPBE against r²SCAN": {"on_each_member's_sign": {"agree": 5, "disagree": 0}, "on_each_pair's_order": {"agree": 10, "disagree": 0}, "mean_difference": -0.2, "mean_absolute_difference_as_percent_of_the_mean_size": 12.1, "mean_absolute_difference_in_changes_between_members_as_percent_of_their_mean_size": 15.9}}}, {"quantity": "segregation energy of the lowest state, in eV (negative where it's bound)", "methods_and_checks": ["r²SCAN forms and saddles in the DFT code, from a learned potential's search, with the other methods as single points on those structures, scaled to their own lattices. They're at 0 K, with one defect in a small periodic cell. Each activation energy counts from the lowest state in its own cell, so a boundary that binds the mover can have a higher one than the crystal and still carry more. H, B, C, N and O were made to travel only as interstitials. This sort missed its lab check, of activation energies in metals. Differences between guests in one metal were off by 0.41 eV, or 148% of their measured size. Differences between metals' self-diffusion were off by 0.50 eV, or 54% of their measured size. Most guests' measurements are of the triple product, which includes segregation, and were compared with the route's top over the guest in the perfect crystal. The median of three of our higher-energy boundaries stood for a polycrystal. Each was taken in its easiest direction, though a real polycrystal needs the harder ones too."], "members": [{"member": "Σ3 (111)[1-10] symmetric tilt boundary", "r²SCAN": -0.04, "PBEsol": -0.03, "RPBE": -0.04}, {"member": "Σ11 (113)[1-10] symmetric tilt boundary", "r²SCAN": -0.09, "PBEsol": -0.1, "RPBE": -0.04}, {"member": "Σ3 (112)[1-10] symmetric tilt boundary", "note": "For Re in place of Cu, with one Cu vacancy, at the boundary: in this narrow cell it can travel through its periodic image, by a closed row of displaced atoms or by leaving a part of itself behind, which is no lone defect's route. Such forms, and the hops whose proposed paths do so, were set aside. ", "r²SCAN": -0.14, "PBEsol": -0.16, "RPBE": -0.08}, {"member": "Σ5 (310)[001] symmetric tilt boundary", "r²SCAN": -0.39, "PBEsol": -0.4, "RPBE": -0.15}, {"member": "Σ5 (210)[001] symmetric tilt boundary", "r²SCAN": -0.15, "PBEsol": -0.17, "RPBE": 0.0}], "agreement": {"margin": 0.05, "all methods": {"on_each_member's_sign": {"agree": 2, "disagree": 0, "too_close_to_tell": 3}, "on_each_pair's_order": {"agree": 4, "disagree": 0, "too_close_to_tell": 6}}, "PBEsol against r²SCAN": {"on_each_member's_sign": {"agree": 4, "disagree": 0, "too_close_to_tell": 1}, "on_each_pair's_order": {"agree": 7, "disagree": 0, "too_close_to_tell": 3}, "mean_difference": -0.01, "mean_absolute_difference_as_percent_of_the_mean_size": 8.6, "mean_absolute_difference_in_changes_between_members_as_percent_of_their_mean_size": 9.2}, "RPBE against r²SCAN": {"on_each_member's_sign": {"agree": 2, "disagree": 0, "too_close_to_tell": 3}, "on_each_pair's_order": {"agree": 4, "disagree": 0, "too_close_to_tell": 6}, "mean_difference": 0.1, "mean_absolute_difference_as_percent_of_the_mean_size": 61.7, "mean_absolute_difference_in_changes_between_members_as_percent_of_their_mean_size": 76.3}}}, {"quantity": "activation energy in the easiest direction less the perfect crystal's, in eV", "methods_and_checks": ["r²SCAN forms and saddles in the DFT code, from a learned potential's search, with the other methods as single points on those structures, scaled to their own lattices. They're at 0 K, with one defect in a small periodic cell. Each activation energy counts from the lowest state in its own cell, so a boundary that binds the mover can have a higher one than the crystal and still carry more. H, B, C, N and O were made to travel only as interstitials. This sort missed its lab check, of activation energies in metals. Differences between guests in one metal were off by 0.41 eV, or 148% of their measured size. Differences between metals' self-diffusion were off by 0.50 eV, or 54% of their measured size. Most guests' measurements are of the triple product, which includes segregation, and were compared with the route's top over the guest in the perfect crystal. The median of three of our higher-energy boundaries stood for a polycrystal. Each was taken in its easiest direction, though a real polycrystal needs the harder ones too."], "members": [{"member": "Σ3 (111)[1-10] symmetric tilt boundary", "r²SCAN": -0.02, "PBEsol": -0.05, "RPBE": -0.03}, {"member": "Σ11 (113)[1-10] symmetric tilt boundary", "r²SCAN": -0.76, "PBEsol": -0.73, "RPBE": -0.7}, {"member": "Σ3 (112)[1-10] symmetric tilt boundary", "note": "For Re in place of Cu, with one Cu vacancy, at the boundary: in this narrow cell it can travel through its periodic image, by a closed row of displaced atoms or by leaving a part of itself behind, which is no lone defect's route. Such forms, and the hops whose proposed paths do so, were set aside. ", "r²SCAN": -0.94, "PBEsol": -0.96, "RPBE": -0.92}, {"member": "Σ5 (310)[001] symmetric tilt boundary", "r²SCAN": -1.08, "PBEsol": -1.18, "RPBE": -1.22}, {"member": "Σ5 (210)[001] symmetric tilt boundary", "r²SCAN": -1.44, "PBEsol": -1.57, "RPBE": -1.49}], "agreement": {"margin": 0.05, "all methods": {"on_each_member's_sign": {"agree": 4, "disagree": 0, "too_close_to_tell": 1}, "on_each_pair's_order": {"agree": 10, "disagree": 0}}, "PBEsol against r²SCAN": {"on_each_member's_sign": {"agree": 4, "disagree": 0, "too_close_to_tell": 1}, "on_each_pair's_order": {"agree": 10, "disagree": 0}, "mean_difference": -0.05, "mean_absolute_difference_as_percent_of_the_mean_size": 7.3, "mean_absolute_difference_in_changes_between_members_as_percent_of_their_mean_size": 12.7}, "RPBE against r²SCAN": {"on_each_member's_sign": {"agree": 4, "disagree": 0, "too_close_to_tell": 1}, "on_each_pair's_order": {"agree": 10, "disagree": 0}, "mean_difference": -0.024, "mean_absolute_difference_as_percent_of_the_mean_size": 6.6, "mean_absolute_difference_in_changes_between_members_as_percent_of_their_mean_size": 14.9}}}, {"quantity": "activation energy of that mover's dilute flux in the easiest direction less the perfect crystal's, in eV (with the segregation energy counted)", "methods_and_checks": ["r²SCAN forms and saddles in the DFT code, from a learned potential's search, with the other methods as single points on those structures, scaled to their own lattices. They're at 0 K, with one defect in a small periodic cell. Each activation energy counts from the lowest state in its own cell, so a boundary that binds the mover can have a higher one than the crystal and still carry more. H, B, C, N and O were made to travel only as interstitials. This sort missed its lab check, of activation energies in metals. Differences between guests in one metal were off by 0.41 eV, or 148% of their measured size. Differences between metals' self-diffusion were off by 0.50 eV, or 54% of their measured size. Most guests' measurements are of the triple product, which includes segregation, and were compared with the route's top over the guest in the perfect crystal. The median of three of our higher-energy boundaries stood for a polycrystal. Each was taken in its easiest direction, though a real polycrystal needs the harder ones too."], "members": [{"member": "Σ3 (111)[1-10] symmetric tilt boundary", "r²SCAN": -0.06, "PBEsol": -0.08, "RPBE": -0.06}, {"member": "Σ11 (113)[1-10] symmetric tilt boundary", "r²SCAN": -0.86, "PBEsol": -0.83, "RPBE": -0.73}, {"member": "Σ3 (112)[1-10] symmetric tilt boundary", "note": "For Re in place of Cu, with one Cu vacancy, at the boundary: in this narrow cell it can travel through its periodic image, by a closed row of displaced atoms or by leaving a part of itself behind, which is no lone defect's route. Such forms, and the hops whose proposed paths do so, were set aside. ", "r²SCAN": -1.09, "PBEsol": -1.12, "RPBE": -1.0}, {"member": "Σ5 (310)[001] symmetric tilt boundary", "r²SCAN": -1.47, "PBEsol": -1.59, "RPBE": -1.37}, {"member": "Σ5 (210)[001] symmetric tilt boundary", "r²SCAN": -1.59, "PBEsol": -1.73, "RPBE": -1.49}], "agreement": {"margin": 0.05, "all methods": {"on_each_member's_sign": {"agree": 5, "disagree": 0}, "on_each_pair's_order": {"agree": 10, "disagree": 0}}, "PBEsol against r²SCAN": {"on_each_member's_sign": {"agree": 5, "disagree": 0}, "on_each_pair's_order": {"agree": 10, "disagree": 0}, "mean_difference": -0.056, "mean_absolute_difference_as_percent_of_the_mean_size": 6.7, "mean_absolute_difference_in_changes_between_members_as_percent_of_their_mean_size": 12.0}, "RPBE against r²SCAN": {"on_each_member's_sign": {"agree": 5, "disagree": 0}, "on_each_pair's_order": {"agree": 10, "disagree": 0}, "mean_difference": 0.084, "mean_absolute_difference_as_percent_of_the_mean_size": 8.3, "mean_absolute_difference_in_changes_between_members_as_percent_of_their_mean_size": 7.4}}}]}